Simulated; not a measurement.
{"reaction": "GeH4 + F → GeH3 + HF", "what": "Abstraction in the gas: F takes H from Ge.", "about": "One reaction of two uncharged molecules in the gas. The first is a precursor for atomic layer or chemical vapour deposition, a fragment of one or the product of its earlier exchanges, and the other a co-reactant, etchant, by-product or radical that it may meet. Such reactions run where doses overlap, and are only analogues of those on a surface. The reaction was listed by rule, so the same pair may react faster in another way, and its molecules may never have been made. Each is taken as a monomer, though some, such as BH3 and many of Al's, dimerise. Formulas show which atoms are joined, and no multiple bonds.", "method": {"program": "PySCF 2.15.1, in Gaussian basis sets with density fitting. Elements beyond Kr have scalar-relativistic core potentials, and lighter ones no relativity.", "search": "The learned potential OrbMol-v2 searched each molecule's shapes, conformers and spins. It sought the path from random guesses with the bonds half made, and by drawing the free molecules together, and followed each saddle down on both sides. Isomers of one complex are taken to interconvert freely.", "structures": "The lowest few forms of each molecule and the lowest path's saddles were relaxed in ωB97X-D3(BJ), in def2-TZVP with def2-SVP on C and H. So were that path's intermediates, and the reactants' complex and the deepest one where the potential binds them by over 34 kJ/mol, in one whole spin. That functional also gave the harmonic vibrations (by finite differences), the dipoles, the Mayer bond orders and the Hirshfeld charges, whose free atoms are spherical, spin-restricted Hartree–Fock ones.", "energies": "Single points on those structures in def2-TZVPD, with no counterpoise correction. ωB97M-V is the main method, and each molecule has the spin that is lowest in it. Open shells are unrestricted, and so is a singlet saddle, pair's complex or molecule with a partly filled d shell, where ωB97X-D3(BJ) finds that lower. Those states were tested for stability only in that functional, from which the others start. The d⁰ molecules of Cr, Ru and Os were tested too, unless a doubt says otherwise, but are taken as open shells only where all four functionals prefer that by 8 kJ/mol or more, since exact exchange favours it. Other singlet molecules are restricted and untested. r²SCAN has no exact exchange, and usually puts barriers too low. Spin–orbit coupling is left out, but for the levels of free O, OH and halogen atoms, which are from separate first-order PBE0 runs in our DFT code.", "CCSD(T)": "On restricted Hartree–Fock orbitals with a frozen core, in def2-TZVPP, plus MP2's change on going to def2-QZVPP. It isn't extrapolated to a complete basis. Transition metals' outer s and p shells, and the d shells of Ga to Br and In to I, are correlated in these valence bases with no counterpoise correction, which overbinds their saddles and complexes (by up to 26 kJ/mol, or 39%, in a few tests in MP2).", "thermal_terms": "Ideal gases at 1 bar, of rigid rotors with unscaled harmonic vibrations, each in one conformer. The entropy of modes under about 100 cm⁻¹ is damped by Grimme's formula. All the methods share these terms."}, "known_errors": ["Against measurements on small molecules, ωB97M-V missed three of our five marks. Its reaction enthalpies are off by 7 kJ/mol on average (8%) in 27 cases with no transition metal, which passed, and by 20 (24%) in 14 with one, which missed. Its 16 rates of abstraction are off threefold on average, which passed. Its 12 other rates are off twentyfold, and their changes between like cases by 106%, which missed. The worst are its only two of transition metals: Ti(NMe2)4 with NH3 is ten million times too slow, for no known reason, and Fe(CO)4 with H2, which changes spin, 20,000 times too fast. Its 20 activation energies are off by 7 kJ/mol (42%), which missed. In that order CCSD(T), which lacks that Ti case, is off by 6%, 16%, elevenfold, eightfold and 21%. Four more cases have no calculated rate. Nearly all the rates are of silanes and germanes, and none is of Mo, W, Ru, Rh or Ir, nor of an exchange between centres, a silylation, an addition to an oxo or a transfer of O.", "In 47 random cases with a rate, most of them small, a separate search from other random starts gave one over ten times higher in 1 (2%), by 300,000 times, and over ten times lower in 2.", "DFT refines only the potential's lowest saddle for a stage, unless that fails. "], "molecules": {"GeH4": {"spin": "singlet", "reacting_bonds": ["Ge–H 1.53 Å, order 0.96"], "charges_e": ["Ge +0.24"], "dipole_D": 0.0, "symmetry_number": 12}, "F": {"spin": "doublet", "dipole_D": 0.0, "symmetry_number": 1}, "GeH3": {"spin": "doublet", "dipole_D": 0.02, "symmetry_number": 3}, "HF": {"spin": "singlet", "reacting_bonds": ["F–H 0.93 Å, order 0.97"], "charges_e": ["F -0.22"], "dipole_D": 1.9, "symmetry_number": 1}}, "reaction_enthalpy_at_298_K_kJ_mol": {"ωB97M-V": -205.9, "PW6B95-D3(BJ)": -203.6, "PBE0-D3(BJ)": -204.2, "r²SCAN-D4": -208.7, "CCSD(T)": -205.9, "range": "5.1 kJ/mol, 2% of their mean size", "signs": "agree"}, "of_which_zero_point_kJ_mol": -1.0, "reaction_entropy_at_298_K_J_mol_K": 27.6, "ωB97M-V_reaction_free_energy_at_1_bar_kJ_mol": {"100 °C": -216.2, "200 °C": -219.0, "300 °C": -221.8, "400 °C": -224.5}, "paths": [{"whole_spin": "doublet", "tries": 240, "path": "The lowest found, which DFT didn't confirm whole, so it has no rate. A lower one may exist.", "stages": [{"no_saddle_in_DFT": "The potential has one between the reactants' complex and the products' complex. DFT converged no saddle from it.", "electronic_energy_of_the_potentials_saddle_over_the_free_reactants_kJ_mol": {"ωB97M-V": -2.7, "PW6B95-D3(BJ)": -4.9, "PBE0-D3(BJ)": -4.1, "r²SCAN-D4": -6.7, "range": "4.0 kJ/mol, of values near zero", "signs": "agree"}}]}], "run_times": ["search over shapes, conformers and spins, with the learned potential OrbMol-v2, 3 runs (2 to 5 atoms): 10 to 12 s each on 4 vCPUs (AMD EPYC, Intel Xeon).", "ωB97X-D3(BJ) relaxations and vibrations, and single points in four functionals, in PySCF, 4 runs (1 to 5 atoms): 7 to 32 s each on 4 vCPUs (AMD EPYC, Intel Xeon).", "search for a reaction's path, with the learned potential OrbMol-v2, 2 runs (6 atoms): 108 to 166 s each on 16 vCPUs (AMD EPYC).", "ωB97X-D3(BJ) saddle search and vibrations, and single points in four functionals, in PySCF (6 atoms): 129 s on 4 vCPUs (AMD EPYC).", "CCSD(T) in a triple-zeta basis, and MP2 in that and a quadruple-zeta one, in PySCF, 4 runs (1 to 5 atoms): 4 to 65 s each on 4 vCPUs (AMD EPYC, Intel Xeon)."]}